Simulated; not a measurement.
{"series": "Pairs of As on a site of Si with a defect on a site of C in 4H-SiC, at the charge +2", "what_changes": "the partner", "about": "These values are gathered from the members' own records, and the series may have further members that aren't given here. A pair of members is compared in the methods that have both. The methods disagree on it if two put it in opposite orders, each by more than any stated margin, and it's otherwise too close to tell if one is within that margin. Signs are counted likewise. A percentage is null where the mean size is within the margin. Agreement between methods doesn't show that they're right.", "quantities": [{"quantity": "the relaxation volume with the Fermi level tied to the conduction band's edge, in Å³", "methods_and_checks": ["Plane-wave PAW DFT, from supercells' stresses, with each method on its own lattice. Against measurements, and as a share of their mean size, HSE06 missed the volumes of 12 dopants in Si, Ge, GaAs and diamond by 20% on average, the pressure shifts of 16 levels in Si, Ge, GaAs and InP by 19%, and the traceless dipoles of 6 defects in Si and diamond by 26%, with every clear sign right. Most of those levels' shifts are largely the band's own. No other host was checked, and so no oxide or nitride."], "members": [{"member": "Cl on a site of C", "HSE06": 15.5, "DD-r²SCAN": 15.7, "r²SCAN": 16.1}, {"member": "F on a site of C", "HSE06": 8.0, "DD-r²SCAN": 8.2, "r²SCAN": 8.5}, {"member": "N on a site of C", "note": "In the search this pair lay above its separated parts at every Fermi level, so it isn't bound, and would last only while they can't move.", "HSE06": 0.4, "DD-r²SCAN": 0.6, "r²SCAN": 0.8}, {"member": "O on a site of C", "HSE06": 3.9, "DD-r²SCAN": 4.1, "r²SCAN": 4.3}, {"member": "S on a site of C", "note": "In the search this pair lay above its separated parts at every Fermi level, so it isn't bound, and would last only while they can't move.", "HSE06": 13.9, "DD-r²SCAN": 14.2, "r²SCAN": 14.5}], "agreement": {"margin": 0.7, "all methods": {"on_each_member's_sign": {"agree": 4, "disagree": 0, "too_close_to_tell": 1}, "on_each_pair's_order": {"agree": 10, "disagree": 0}}, "DD-r²SCAN against HSE06": {"on_each_member's_sign": {"agree": 4, "disagree": 0, "too_close_to_tell": 1}, "on_each_pair's_order": {"agree": 10, "disagree": 0}, "mean_difference": 0.22, "mean_absolute_difference_as_percent_of_the_mean_size": 2.6, "mean_absolute_difference_in_changes_between_members_as_percent_of_their_mean_size": 0.5}, "r²SCAN against HSE06": {"on_each_member's_sign": {"agree": 4, "disagree": 0, "too_close_to_tell": 1}, "on_each_pair's_order": {"agree": 10, "disagree": 0}, "mean_difference": 0.5, "mean_absolute_difference_as_percent_of_the_mean_size": 6.0, "mean_absolute_difference_in_changes_between_members_as_percent_of_their_mean_size": 1.5}}}]}